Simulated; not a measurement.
{"material": "amorphous As₁₇Sb₁₃Se₅₅.₃Te₁₄.₇", "family": "chalcogenide glasses", "design": {"Ge": 0, "As": 17, "Sb": 13, "Si": 0, "Ga": 0, "chalcogens": {"Se": 79, "Te": 21}}, "nominal_atomic_percent": {"As": 17, "Sb": 13, "Se": 55.3, "Te": 14.7}, "method": "One small cell of this glass. Two learned potentials were used, both NEPs fitted to r²SCAN-D3. The second is the first, fitted further with 1,739 structures of Sb with S, Se or Te. The second quenched this cell from the melt, at the density of its own larger glasses. The first's quench, which is also among the runs, only gave the glass's own record its density. r²SCAN-D3 in the DFT code relaxed the atoms without spin, with the volume held, and HSE06 was run on the result. A gap lies between a cell's highest filled and lowest empty levels at Γ. The gap without tail states leaves about four orbitals per hundred atoms out of each band. The formation energy is from the elements' crystals, with no correction. The quench is many orders of magnitude faster than any real melt's, and the glass has no hydrogen or pores, so a deposited film may be denser or lighter. This composition may crystallise or unmix when it is really melted. The potentials' structures are approximate, which can leave the gaps a little too narrow, and the second's haven't been compared with measurements. No glass with Sb and without Ge was compared with measurements.", "check_against_measurements": "None of these values has been checked against measurements.", "atoms_in_the_cell": {"As": 13, "Sb": 11, "Se": 45, "Te": 12}, "shows_crystalline_order": false, "formation_energy_ev_per_atom": -0.039, "r2scan_gap_ev": null, "r2scan_gap_without_tail_states_ev": 1.432, "hse06_gap_ev": null, "hse06_gap_without_tail_states_ev": 1.868, "relaxation": {"converged": true, "largest_force_left_ev_per_angstrom": 0.041}, "structure_from_the_learned_potential": {"cubic_cell_side_angstrom": 13.571, "positions_angstrom": {"As": [[13.136, 4.655, 12.336], [5.953, 3.554, 8.718], [9.163, 0.128, 7.28], [9.576, 6.653, 3.386], [6.123, 6.143, 3.112], [0.394, 8.259, 11.923], [0.323, 5.074, 7.689], [5.332, 2.998, 2.433], [12.657, 9.89, 6.32], [5.773, 12.29, 0.843], [1.867, 2.173, 11.414], [3.236, 13.134, 9.644], [11.559, 13.123, 7.752]], "Sb": [[2.742, 6.476, 1.483], [8.426, 0.789, 2.717], [6.358, 9.136, 11.313], [6.094, 11.619, 7.664], [10.054, 6.676, 13.451], [13.102, 9.191, 2.271], [12.592, 12.004, 11.862], [1.991, 13.416, 6.214], [2.826, 4.961, 5.076], [8.916, 11.646, 10.473], [9.796, 7.898, 7.926]], "Se": [[0.463, 1.466, 3.22], [12.555, 6.58, 9.108], [9.305, 2.272, 6.187], [6.204, 4.1, 4.442], [10.597, 1.486, 1.436], [1.008, 2.151, 5.423], [12.195, 11.676, 2.185], [1.119, 0.1, 8.64], [3.726, 2.951, 7.966], [4.356, 0.96, 6.858], [6.276, 11.702, 11.299], [5.5, 5.741, 9.642], [12.222, 12.202, 5.606], [3.751, 13.433, 1.678], [8.926, 9.018, 11.346], [12.561, 5.444, 5.679], [12.322, 5.668, 0.782], [2.606, 10.29, 7.133], [2.465, 13.427, 11.929], [0.54, 5.598, 3.932], [8.714, 5.209, 1.62], [7.131, 0.673, 0.488], [7.148, 9.007, 7.884], [4.008, 7.141, 3.966], [0.303, 8.498, 9.5], [10.169, 12.677, 12.494], [10.581, 8.842, 5.631], [3.069, 3.849, 2.281], [4.653, 0.94, 3.561], [11.995, 9.567, 12.668], [8.105, 0.454, 9.341], [0.416, 2.607, 13.285], [8.779, 5.757, 6.866], [11.314, 11.161, 9.055], [7.556, 7.597, 4.368], [0.084, 12.674, 0.654], [9.35, 5.193, 11.162], [6.462, 11.315, 2.968], [4.936, 6.509, 0.036], [3.195, 10.669, 9.429], [4.51, 10.754, 5.766], [2.172, 6.477, 7.226], [0.717, 9.39, 4.617], [7.885, 12.19, 5.889], [9.989, 8.528, 1.968]], "Te": [[10.08, 3.802, 8.108], [9.024, 11.594, 2.622], [4.008, 3.333, 12.492], [2.34, 9.807, 1.671], [2.412, 9.955, 12.496], [11.754, 2.581, 3.378], [1.923, 5.839, 11.923], [5.993, 2.162, 11.003], [10.125, 2.92, 11.884], [5.315, 7.194, 7.541], [6.076, 8.734, 0.571], [11.838, 2.139, 9.862]]}}, "structure_relaxed_by_dft": {"cubic_cell_side_angstrom": 13.571, "positions_angstrom": {"As": [[12.749, 4.073, 12.332], [5.788, 3.295, 8.453], [9.535, 0.572, 7.699], [9.635, 6.573, 3.647], [6.088, 6.191, 3.139], [0.645, 8.289, 11.911], [0.641, 5.22, 7.778], [4.872, 3.131, 2.159], [12.777, 9.975, 6.22], [5.488, 13.278, 0.248], [1.541, 1.839, 11.317], [3.383, 13.14, 9.48], [11.845, 13.144, 8.004]], "Sb": [[2.908, 6.504, 0.689], [7.785, 0.819, 3.476], [6.644, 8.637, 11.016], [6.725, 11.645, 7.779], [9.863, 6.534, 0.084], [13.298, 9.092, 2.149], [12.367, 12.151, 12.154], [1.821, 13.363, 6.002], [2.662, 5.176, 4.585], [8.895, 11.455, 10.488], [9.939, 8.363, 7.901]], "Se": [[0.215, 1.835, 3.528], [12.853, 6.654, 9.308], [10.172, 2.533, 6.474], [5.806, 3.98, 4.22], [10.222, 0.817, 2.605], [0.67, 2.135, 5.85], [11.83, 11.263, 2.305], [1.204, 13.057, 8.514], [3.541, 2.773, 7.778], [4.283, 0.755, 6.696], [6.264, 11.161, 11.409], [5.251, 5.363, 9.556], [12.424, 12.34, 5.731], [3.327, 0.43, 1.118], [9.227, 8.854, 11.124], [12.823, 6.281, 6.145], [12.461, 5.733, 0.466], [3.346, 10.446, 6.832], [2.24, 13.094, 11.72], [0.146, 5.733, 4.018], [8.879, 4.934, 1.94], [6.946, 1.46, 0.979], [7.391, 9.107, 7.762], [4.016, 7.33, 3.851], [0.544, 8.633, 9.548], [9.847, 12.313, 12.724], [10.628, 9.172, 5.436], [2.413, 4.293, 2.02], [4.008, 1.187, 3.239], [12.342, 9.523, 12.761], [8.374, 1.06, 9.866], [0.372, 2.221, 13.389], [8.852, 6.001, 7.383], [11.424, 11.117, 9.107], [7.515, 7.426, 4.579], [12.965, 12.87, 1.05], [9.195, 4.716, 11.449], [5.636, 11.574, 1.975], [5.339, 5.799, 13.487], [4.05, 10.711, 9.059], [5.183, 11.436, 5.628], [2.316, 6.872, 7.117], [0.857, 9.486, 4.549], [8.519, 12.711, 6.079], [10.103, 8.353, 2.136]], "Te": [[10.275, 4.133, 8.566], [8.04, 11.684, 2.725], [3.719, 3.19, 12.103], [2.221, 10.307, 1.545], [2.829, 9.693, 12.466], [11.574, 2.955, 3.035], [2.044, 5.404, 11.716], [5.911, 1.69, 10.547], [10.355, 2.683, 12.371], [4.92, 6.566, 7.361], [6.741, 7.892, 0.235], [11.843, 1.693, 10.172]]}}, "notes_on_the_results": {"why_null": "Values of r2scan_gap_ev and hse06_gap_ev that aren't known to be sound are left out."}, "run_times": ["the first learned potential's quench at 0.5 K/ps in LAMMPS, 4 melts to a run, 4 runs (400 to 401 atoms): 4,796 to 5,018 s each on 4 vCPUs (AMD EPYC).", "the second learned potential's quench at 0.5 K/ps in LAMMPS, 16 melts to a run: 8,351 s on 16 vCPUs (AMD EPYC).", "the second learned potential's quench of small cells in LAMMPS, 6 cells to a run: 106 s on 8 vCPUs (AMD EPYC).", "r²SCAN-D3 relaxation of the atoms in the DFT code, 6 cells to a run: 330 s on 16 vCPUs (AMD EPYC).", "HSE06 single point, 6 cells to a run: 201 s on 16 vCPUs (AMD EPYC).", "r²SCAN-D3 single point, 6 cells to a run: 140 s on 16 vCPUs (Intel Xeon)."]}